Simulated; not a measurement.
{"material": "P2₁/m ZrS₃(001) on P-3m1 La₂O₂S(0001)", "family": "junctions of semiconductors and insulators", "design": {"substrate": "La2O2S", "film": "ZrS3", "fit": 1}, "method": "One abrupt interface between two stoichiometric slabs in vacuum, at 0 K, with the film strained to the substrate. Indices are on the axes of each space group's standard setting. Each crystal was relaxed beforehand in r²SCAN+rVV10 in VASP. The learned potential PET-MAD ranked its faces and endings, and with D3 chose the arrangement, and but for magnetic metals and some other magnets set the film's thinning and inner displacements and each slab's far face, which DFT holds as they are. r²SCAN+rVV10 in our DFT code (PAW, 480 eV, dipole correction) relaxed up to 6 Å on each side of the interface, and the same atoms of each slab alone, for up to three pairs of endings. The values are those of the pair with the highest work of separation less the cost of its two cuts, which is the potential's less what the bare slabs gain in DFT. Band edges are those of the unstrained bulk crystals in HSE06, plus any spin–orbit shift from r²SCAN in VASP, lined up by the atoms' potentials in each slab's middle, and followed to the interface along any field there.", "check_against_measurements": {"summary": "The valence offsets were compared with published measurements on 103 pairs, whatever face was measured, and the conduction offsets on 40, many of them derived from measured gaps. They were 0.91 and 0.93 eV off (root mean square). Half of the valence offsets were within 0.38 eV, but 19 missed by over 1 eV, and the worst by 3.9 eV. Sorted afterwards, those with a face that is said to be made neutral by a partly filled plane, or with a warning of a field, did no better than predicting no change, and those with a gap of over 6 eV were about 1.2 eV off. The work and the dipole are unchecked. About a fifth of the library was added after this comparison: most of its magnets, ordered alloys and semimetals, every crystal of over 24 atoms, and those with Pr, Nd or a noble gas.", "properties": {"valence offset": {"bar": "missed, with a mean error in a change of 0.92 eV, against a bar of 0.35 and 1.76 for predicting no change", "least_change_taken_as_resolved": "0.95 eV"}, "conduction offset": {"bar": "missed, with a mean error in a change of 0.70 eV, against a bar of 0.35 and 1.42 for predicting no change", "least_change_taken_as_resolved": "0.95 eV"}}}, "warnings": ["Nothing tests how far the two crystals would react in time, or whether this interface could be grown. Other faces, endings or oxygen contents can give very different values."], "substrate": {"formula": "La2O2S", "space_group": "P-3m1", "lattice_lengths_A": [4.042, 4.042, 6.931], "face": "(0001)", "cells_in_the_ending": 1, "outer_planes_before_relaxing": "O, La at 0.6 Å, S at 2.6 Å", "on_the_relaxed_bare_face": "each element's outermost atom lies at a depth of 0.0 Å for O, 0.6 Å for La and 2.5 Å for S", "hse06_gap_eV": 4.08, "r2scan_rvv10_gap_without_spin_orbit_coupling_eV": 3.34, "spin_orbit_coupling_included": true, "bare_ionisation_energy_eV": 5.58, "bare_electron_affinity_eV": 1.49}, "film": {"formula": "ZrS3", "space_group": "P2_1/m", "lattice_lengths_A": [5.143, 3.637, 9.022], "face": "(001)", "cells_in_the_ending": 1, "outer_planes_before_relaxing": "S₂, Zr at 1.6 Å, S at 2.5 Å", "on_the_relaxed_bare_face": "each element's outermost atom lies at a depth of 0.0 Å for S and 1.6 Å for Zr", "note": "The lattice lengths are the unstrained crystal's, and the bare levels the strained film's.", "hse06_gap_eV": 1.97, "r2scan_rvv10_gap_without_spin_orbit_coupling_eV": 1.43, "spin_orbit_coupling_included": true, "bare_ionisation_energy_eV": 6.49, "bare_electron_affinity_eV": 4.52}, "fit": "4 cells of ZrS₃(001) on 5 of La₂O₂S(0001), with [010] along [1-100], in 70.8 Å² and 171 atoms; the film is strained by −1.8% and −3.7% in the plane and +2.2% along its normal", "values": {"valence_offset_eV": -1.02, "conduction_offset_eV": -3.13, "work_of_separation_J_per_m2": 0.41, "shortest_distance_across_A": 3.29, "interface_dipole_eV": -0.1, "alignment": "staggered (type II), with the lower conduction edge in ZrS₃ and the higher valence edge in La₂O₂S"}, "standard_errors": {}, "definitions": {"valence_offset_eV": "The film's valence edge less the substrate's.", "conduction_offset_eV": "The film's conduction edge less the substrate's.", "work_of_separation_J_per_m2": "The energy to part the interface into two relaxed slabs, with the film still strained.", "shortest_distance_across_A": "The shortest distance between an atom of the substrate and one of the film.", "interface_dipole_eV": "How far joining raises the film's levels against the substrate's, from where a common vacuum level puts them."}, "search": ["the learned potential PET-MAD, with D3's dispersion, relaxed 32 placings, and has a work of separation of 0.66 J/m² for this one", "La₂O₂S ends, before relaxing and in one cell of its face, in O, La at 0.6 Å, S at 2.6 Å", "ZrS₃ ends, before relaxing and in one cell of its face, in S₂, Zr at 1.6 Å, S at 2.5 Å"], "other_endings": [], "bonding": "shortest distance across 3.29 Å (S–O, the film's atom first); contacts within 1.17 times their covalent radii and 0.7 Å of both atoms' shortest: S–La 7.1 per nm² at 3.38–3.64 Å", "structure": {"cell_A": [[0.0, 7.002, 0.0], [-10.106, -3.501, 0.0], [0.0, 0.0, 60.48]], "symbols": "O La S La O O La S La O O La S La O O La S La O O La S La O O La S La O O La S La O O La S La O O La S La O O La S La O O La S La O O La S La O O La S La O O La S La O O La S La O S S Zr S S Zr S S S S Zr S S Zr S S S S Zr S S Zr S S S S Zr S S Zr S S S S Zr S S Zr S S S S Zr S S Zr S S S S Zr S S Zr S S S S Zr S S Zr S S S S Zr S S Zr S S S S Zr S S Zr S S S S Zr S S Zr S S S S Zr S S Zr S S", "substrate_atoms": 75, "positions_from_the_learned_potential_A": [[-8.09, 2.33, 7.26], [-6.07, 1.16, 7.83], [-8.09, 0.0, 9.8], [-8.09, 2.33, 11.75], [-6.06, 1.17, 12.39], [-8.08, 2.33, 14.17], [-6.06, 1.17, 14.8], [-8.08, 0.0, 16.74], [-8.08, 2.33, 18.68], [-6.06, 1.17, 19.32], [-8.08, 2.33, 21.1], [-6.07, 1.17, 21.77], [-8.09, 0.0, 23.66], [-8.09, 2.36, 25.73], [-6.06, 1.17, 26.13], [-4.05, 2.33, 7.26], [-2.03, 1.16, 7.83], [-4.05, 0.0, 9.8], [-4.05, 2.33, 11.75], [-2.02, 1.17, 12.39], [-4.04, 2.33, 14.17], [-2.02, 1.17, 14.8], [-4.04, 0.0, 16.74], [-4.04, 2.33, 18.68], [-2.02, 1.17, 19.32], [-4.04, 2.33, 21.1], [-2.02, 1.17, 21.77], [-4.05, 0.0, 23.64], [-4.04, 2.34, 25.67], [-2.03, 1.16, 26.12], [-6.07, -1.17, 7.26], [-4.05, 4.66, 7.83], [-6.07, 3.5, 9.8], [-6.07, -1.17, 11.75], [-4.04, 4.67, 12.39], [-6.06, -1.17, 14.17], [-4.04, 4.67, 14.8], [-6.06, 3.5, 16.74], [-6.06, -1.17, 18.68], [-4.04, 4.67, 19.32], [-6.06, -1.17, 21.1], [-4.04, 4.67, 21.77], [-6.07, 3.5, 23.66], [-6.07, -1.15, 25.68], [-4.04, 4.67, 26.13], [-0.01, 2.33, 7.26], [-8.09, -2.34, 7.83], [-0.0, 0.0, 9.8], [-0.01, 2.33, 11.75], [-8.08, -2.33, 12.39], [-0.0, 2.33, 14.17], [-8.08, -2.33, 14.8], [0.0, 0.0, 16.74], [-0.0, 2.33, 18.68], [-8.08, -2.33, 19.32], [-0.0, 2.33, 21.1], [-8.09, -2.33, 21.77], [-10.1, -3.5, 23.65], [-0.0, 2.35, 25.68], [-8.09, -2.32, 26.15], [-2.03, 5.83, 7.26], [-0.01, 4.66, 7.83], [-2.03, 3.5, 9.8], [-2.03, 5.83, 11.75], [-0.0, 4.67, 12.39], [-2.02, 5.83, 14.17], [-0.0, 4.67, 14.8], [-2.02, 3.5, 16.74], [-2.02, 5.83, 18.68], [-0.0, 4.67, 19.32], [-2.02, 5.83, 21.1], [-10.11, 1.17, 21.77], [-2.02, 3.5, 23.64], [-2.03, 5.84, 25.67], [-0.0, 4.67, 26.13], [-1.34, 1.14, 53.21], [-4.33, 1.13, 53.22], [-5.35, -0.62, 51.6], [-2.83, -0.62, 50.68], [-5.35, 1.13, 49.7], [-2.83, 1.14, 48.79], [-3.87, -0.61, 47.18], [-1.8, -0.62, 47.17], [-5.24, 1.15, 44.07], [-3.17, 1.13, 44.07], [-4.21, -0.61, 42.46], [-1.68, 6.39, 41.55], [-4.21, 1.14, 40.55], [-1.68, 1.14, 39.64], [-2.72, -0.61, 38.04], [-5.71, -0.62, 38.02], [-4.09, 1.15, 34.93], [-2.03, 1.13, 34.92], [-3.06, -0.61, 33.31], [-5.59, -0.61, 32.39], [-3.06, 1.14, 31.4], [-5.59, 1.14, 30.51], [-1.56, 6.37, 28.87], [-4.55, -0.59, 28.88], [-6.39, 4.64, 53.21], [-9.38, -2.37, 53.22], [-0.3, 6.39, 51.6], [-7.88, 2.89, 50.68], [-0.3, 1.13, 49.7], [-7.88, -2.37, 48.79], [-8.92, 2.89, 47.18], [-6.85, 2.88, 47.17], [-0.19, 1.15, 44.07], [-8.23, -2.37, 44.07], [-9.26, 2.89, 42.46], [-6.73, 2.89, 41.55], [-9.26, -2.36, 40.55], [-6.74, 4.64, 39.64], [-7.77, 2.89, 38.04], [-0.66, 6.38, 38.02], [-9.15, -2.35, 34.93], [-7.08, -2.37, 34.92], [-8.11, 2.89, 33.31], [-0.53, 6.39, 32.39], [-8.11, -2.36, 31.4], [-0.54, 1.14, 30.51], [-6.63, 2.91, 28.88], [-9.6, 2.9, 28.88], [-1.34, 4.64, 53.21], [-4.33, 4.63, 53.22], [-5.35, 2.89, 51.6], [-2.83, 2.89, 50.68], [-5.35, 4.64, 49.7], [-2.83, 4.64, 48.79], [-3.87, 2.89, 47.18], [-1.8, 2.88, 47.17], [-5.24, 4.65, 44.07], [-3.17, 4.63, 44.07], [-4.21, 2.89, 42.46], [-1.68, 2.89, 41.55], [-4.21, 4.64, 40.55], [-1.68, 4.64, 39.64], [-2.72, 2.89, 38.04], [-5.71, 2.88, 38.02], [-4.09, 4.65, 34.93], [-2.03, 4.63, 34.92], [-3.06, 2.89, 33.31], [-5.58, 2.89, 32.39], [-3.06, 4.64, 31.4], [-5.58, 4.64, 30.5], [-1.57, 2.92, 28.89], [-4.56, 2.87, 28.86], [-6.39, 1.14, 53.21], [-9.38, 1.13, 53.22], [-0.3, 2.89, 51.6], [-7.88, -0.62, 50.68], [-0.3, 4.64, 49.7], [-7.88, 1.14, 48.79], [-8.92, -0.61, 47.18], [-6.85, -0.62, 47.17], [-0.19, 4.65, 44.07], [-8.23, 1.13, 44.07], [-9.26, -0.61, 42.46], [-6.73, -0.61, 41.55], [-9.26, 1.14, 40.55], [-6.74, 1.14, 39.64], [-7.77, -0.61, 38.04], [-0.66, 2.88, 38.02], [-9.15, 1.15, 34.93], [-7.08, 1.13, 34.92], [-8.11, -0.61, 33.31], [-0.53, 2.89, 32.39], [-8.11, 1.14, 31.4], [-0.52, 4.64, 30.51], [-6.62, -0.62, 28.87], [-9.61, -0.63, 28.86]], "relaxed_positions_A": [[-8.09, 2.33, 7.26], [-6.07, 1.16, 7.83], [-8.09, 0.0, 9.8], [-8.09, 2.33, 11.75], [-6.06, 1.17, 12.39], [-8.08, 2.33, 14.17], [-6.06, 1.17, 14.8], [-8.08, 0.0, 16.74], [-8.08, 2.33, 18.68], [-6.06, 1.17, 19.32], [-8.08, 2.33, 21.1], [-6.06, 1.17, 21.74], [-8.08, 0.01, 23.67], [-8.09, 2.35, 25.64], [-6.06, 1.17, 26.17], [-4.05, 2.33, 7.26], [-2.03, 1.16, 7.83], [-4.05, 0.0, 9.8], [-4.05, 2.33, 11.75], [-2.02, 1.17, 12.39], [-4.04, 2.33, 14.17], [-2.02, 1.17, 14.8], [-4.04, 0.0, 16.74], [-4.04, 2.33, 18.68], [-2.02, 1.17, 19.32], [-4.04, 2.33, 21.1], [-2.02, 1.17, 21.73], [-4.04, 0.0, 23.67], [-4.04, 2.34, 25.61], [-2.01, 1.17, 26.16], [-6.07, -1.17, 7.26], [-4.05, 4.66, 7.83], [-6.07, 3.5, 9.8], [-6.07, -1.17, 11.75], [-4.04, 4.67, 12.39], [-6.06, -1.17, 14.17], [-4.04, 4.67, 14.8], [-6.06, 3.5, 16.74], [-6.06, -1.17, 18.68], [-4.04, 4.67, 19.32], [-6.06, -1.17, 21.1], [-4.04, 4.67, 21.73], [-6.07, 3.5, 23.67], [-6.07, -1.16, 25.61], [-4.05, 4.67, 26.16], [-0.01, 2.33, 7.26], [-8.09, -2.34, 7.83], [-0.0, 0.0, 9.8], [-0.01, 2.33, 11.75], [-8.08, -2.33, 12.39], [0.0, 2.33, 14.17], [-8.08, -2.33, 14.8], [0.0, 0.0, 16.74], [0.0, 2.33, 18.68], [-8.08, -2.33, 19.32], [0.0, 2.33, 21.1], [-8.08, -2.33, 21.74], [-10.1, -3.5, 23.67], [0.0, 2.34, 25.61], [-8.09, -2.33, 26.16], [-2.03, 5.83, 7.26], [-0.01, 4.66, 7.83], [-2.03, 3.5, 9.8], [-2.03, 5.83, 11.75], [0.0, 4.67, 12.39], [-2.02, 5.83, 14.17], [0.0, 4.67, 14.8], [-2.02, 3.5, 16.74], [-2.02, 5.83, 18.68], [0.0, 4.67, 19.32], [-2.02, 5.83, 21.1], [-10.11, 1.17, 21.73], [-2.02, 3.5, 23.67], [-2.03, 5.84, 25.61], [-0.01, 4.67, 26.17], [-1.34, 1.13, 53.25], [-4.32, 1.12, 53.26], [-5.35, -0.62, 51.64], [-2.83, -0.62, 50.72], [-5.35, 1.13, 49.74], [-2.83, 1.13, 48.83], [-3.87, -0.62, 47.22], [-1.8, -0.63, 47.21], [-5.24, 1.14, 44.11], [-3.17, 1.12, 44.11], [-4.21, -0.62, 42.5], [-1.68, 6.38, 41.59], [-4.21, 1.13, 40.59], [-1.68, 1.13, 39.68], [-2.72, -0.62, 38.08], [-5.71, -0.63, 38.06], [-4.09, 1.14, 34.97], [-2.03, 1.12, 34.96], [-3.06, -0.62, 33.35], [-5.59, -0.62, 32.45], [-3.06, 1.13, 31.44], [-5.6, 1.13, 30.54], [-1.56, 6.36, 28.92], [-4.54, -0.6, 28.94], [-6.39, 4.63, 53.25], [-9.38, -2.38, 53.26], [-0.3, 6.38, 51.64], [-7.88, 2.88, 50.72], [-0.3, 1.13, 49.74], [-7.88, -2.37, 48.83], [-8.92, 2.88, 47.22], [-6.85, 2.87, 47.21], [-0.19, 1.14, 44.11], [-8.22, -2.38, 44.11], [-9.26, 2.88, 42.5], [-6.73, 2.88, 41.59], [-9.26, -2.37, 40.59], [-6.74, 4.63, 39.68], [-7.77, 2.88, 38.08], [-0.66, 6.37, 38.06], [-9.15, -2.36, 34.97], [-7.08, -2.38, 34.96], [-8.11, 2.88, 33.35], [-0.53, 6.38, 32.45], [-8.11, -2.37, 31.44], [-0.54, 1.13, 30.53], [-6.63, 2.88, 28.93], [-9.6, 2.88, 28.93], [-1.34, 4.63, 53.25], [-4.32, 4.62, 53.26], [-5.35, 2.88, 51.64], [-2.83, 2.88, 50.72], [-5.35, 4.63, 49.74], [-2.83, 4.63, 48.83], [-3.87, 2.88, 47.22], [-1.8, 2.87, 47.21], [-5.24, 4.64, 44.11], [-3.17, 4.62, 44.11], [-4.21, 2.88, 42.5], [-1.68, 2.88, 41.59], [-4.21, 4.63, 40.59], [-1.68, 4.63, 39.68], [-2.72, 2.88, 38.08], [-5.71, 2.87, 38.06], [-4.09, 4.64, 34.97], [-2.03, 4.62, 34.96], [-3.06, 2.88, 33.35], [-5.59, 2.88, 32.45], [-3.06, 4.63, 31.44], [-5.58, 4.63, 30.53], [-1.58, 2.9, 28.95], [-4.56, 2.86, 28.92], [-6.39, 1.13, 53.25], [-9.38, 1.12, 53.26], [-0.3, 2.88, 51.64], [-7.88, -0.62, 50.72], [-0.3, 4.63, 49.74], [-7.88, 1.13, 48.83], [-8.92, -0.62, 47.22], [-6.85, -0.63, 47.21], [-0.19, 4.64, 44.11], [-8.22, 1.12, 44.11], [-9.26, -0.62, 42.5], [-6.73, -0.62, 41.59], [-9.26, 1.13, 40.59], [-6.74, 1.13, 39.68], [-7.77, -0.62, 38.08], [-0.66, 2.87, 38.06], [-9.15, 1.14, 34.97], [-7.08, 1.12, 34.96], [-8.11, -0.62, 33.35], [-0.53, 2.88, 32.45], [-8.11, 1.13, 31.44], [-0.52, 4.63, 30.54], [-6.62, -0.63, 28.92], [-9.61, -0.63, 28.92]], "largest_force_eV_per_A": 0.04}, "run_times": ["structure search with the learned potential PET-MAD and D3 (171 atoms): 251 s on 16 vCPUs (AMD EPYC).", "r²SCAN+rVV10 potentials and edges of a bulk crystal in our DFT code, 2 runs (5 to 8 atoms): 5 to 8 s each on 16 vCPUs (AMD EPYC).", "HSE06 band edges of a bulk crystal in our DFT code, 2 runs (5 to 8 atoms): 8 to 9 s each on 16 vCPUs (AMD EPYC).", "r²SCAN+rVV10 relaxation of a slab in our DFT code, 3 runs (75 to 171 atoms): 67 to 909 s each on 16 vCPUs (AMD EPYC).", "r²SCAN+rVV10 single point of a slab in our DFT code, 3 runs (75 to 171 atoms): 39 to 302 s each on 16 vCPUs (AMD EPYC, Intel Xeon)."]}